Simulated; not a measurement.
{"formula": "AgOsOCl4", "space_group": "P-1", "property": "plasma frequency and Fermi velocity", "method": {"name": "r²SCAN+rVV10", "program": "The DFT code and BoltzTraP2 26.3.1", "known_error": "In our tests on 28 metals, its plasma frequencies missed the measured ones by 13% in the median and were mostly too high, most of all in the magnets Fe and FeSn, at 1.7 and 2.6 times the measured."}, "notes": ["BoltzTraP2 interpolated the bands from 936 irreducible k-points. The sums over the Fermi surface are at 300 K, without spin–orbit coupling. The plasma frequency is Drude's, unscreened. All electrons are taken to have one mean free path λ, which isn't calculated. Correlations that make electrons heavier are left out.", "These are the figures of the magnetic order that is given, and can change much with that order.", "The remaining notes are on the crystal's structure and ground state.", "Without a U, r²SCAN+rVV10 can turn an insulating oxide or halide with moments into a metal.", "r²SCAN+rVV10 can give a metal moments that are too large, or that the real one lacks, and can choose the wrong order."], "caution": "The crystal's structure or ground state is in some doubt; see the notes after the results.", "structure": {"cell": {"a": 6.696, "b": 7.177, "c": 7.275, "alpha": 70.16, "beta": 82.73, "gamma": 68.55}, "sites": [["Ag", "2i", 0.4358, 0.1853, 0.1957], ["Os", "1a", 0, 0, 0], ["Os", "1b", 0, 0, 0.5], ["O", "2i", 0.0015, 0.9959, 0.2504], ["Cl", "2i", 0.0757, 0.3125, 0.3771], ["Cl", "2i", 0.2467, 0.1814, 0.9061], ["Cl", "2i", 0.2921, 0.6796, 0.0664], ["Cl", "2i", 0.3723, 0.8064, 0.5192]], "relaxed_in": "r²SCAN+rVV10", "starting_structure": "a guess, made by putting other elements into another crystal's structure, and relaxing or resizing it with learned potentials"}, "values": {"plasma_frequency_eV": 2.27, "rms_fermi_velocity_1e5_m_per_s": 3.05, "resistivity_times_mean_free_path_1e-16_ohm_m2": 35.7, "lowest_plasma_frequency_eV": 0.38, "highest_plasma_frequency_eV": 3.67, "resistivity_times_mean_free_path_along_best_axis_1e-16_ohm_m2": 15.5, "resistivity_times_mean_free_path_along_worst_axis_1e-16_ohm_m2": 558, "spin_polarisation_of_current_percent": 22}, "ground_state": {"method": "r²SCAN+rVV10", "program": "dft", "energy_above_hull_meV_per_atom": 0, "magnetic_order": "ferromagnetic", "kind_of_order_is_decided_in_this_method": false}, "notes_on_the_results": {"notes": ["The plasma frequency is 3.67 eV at 2° from c, 1.35 at 9° from a and 0.38 normal to the ac plane, with a root mean square of 2.27.", "The resistivity times λ is 15.5 × 10⁻¹⁶ Ω m² at 4° from c, 56.9 at 11° from a and 558 normal to the ac plane, with a harmonic mean of 35.7.", "The mean plasma frequency is 1.77 eV for the majority spin and 1.41 eV for the minority spin, which add in squares. In these sums the two spins have 0.16 and 0.31 states per eV and atom, with root-mean-square velocities of 4.10 and 2.34 × 10⁵ m/s. With one relaxation time, the current's spin polarisation is 22%, in favour of the majority spin.", "The remaining notes are on the crystal's structure and ground state.", "The crystal's relaxation began in space group Cm with 7 atoms in the primitive cell, and didn't keep that symmetry.", "The magnetic order is undecided, since the runs disagree on how the lowest states rank."]}, "run_times": {"this_property": ["r²SCAN+rVV10 single point with band energies, 6 runs (14 atoms, 384 k-points, spin-polarised): from 1.8 min (bands at 379 k-points) to 3.8 min (bands at 320 k-points) on 16 vCPUs (Intel Xeon), summing to 15 min.", "BoltzTraP2, band interpolation and Boltzmann transport, 3 runs (14 atoms, 12 bands): from 3 s (127 irreducible k-points) to 6 s (936 irreducible k-points) on 4 vCPUs (Intel Xeon), summing to 13 s.", "Together these used 4.1 vCPU-hours."]}}